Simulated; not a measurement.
{"formula": "K4Tc2OCl10", "space_group": "I4/mmm", "property": "effective masses", "method": {"name": "r²SCAN+rVV10 without spin–orbit coupling or phonons, as the bare bands' conductivity masses, averaged over each edge's carriers at 300 K", "program": "The DFT code and BoltzTraP2 26.3.1"}, "notes": ["A carrier's mass is the harmonic mean over directions.", "The distance to the next band is the least at one k-point, among the states within 0.1 eV of the edge.", "The masses are averaged over magnetic domains.", "The moments are held in their order, which a real crystal may have lost at 300 K. Another order, even of nearly the same energy, can halve or double a heavy mass.", "Values are capped at 50 mₑ. A heavier mass is only rough, and the interpolation's noise can make it far too light.", "The remaining notes are on the crystal's structure and ground state.", "Without a U, the gap in r²SCAN+rVV10 of a compound with moments on an open d shell can be several times too narrow.", "r²SCAN+rVV10 can choose the wrong magnetic order, or give one to a crystal that really has none."], "caution": "Some of these results are doubtful; see the notes after them.", "values": {"electron_mass_mₑ": 33, "electron_masses_by_direction_mₑ": {"in the ab plane": 22, "along c": "over 50"}, "electron_density_of_states_mass_mₑ": 17, "effective_density_of_conduction_states_at_300_K_per_cm3": 1.8e+21, "distance_to_the_next_conduction_band_of_its_spin_eV": 0.0, "hole_mass_mₑ": 4.7, "hole_masses_by_direction_mₑ": {"in the ab plane": 7.6, "along c": 2.6}, "hole_density_of_states_mass_mₑ": 9.1, "effective_density_of_valence_states_at_300_K_per_cm3": 6.9e+20, "distance_to_the_next_valence_band_of_its_spin_eV": 0.0}, "structure": {"cell": {"a": 6.944, "c": 17.598}, "sites": [["K", "4c", 0, 0.5, 0], ["K", "4d", 0, 0.5, 0.25], ["Tc", "4e", 0, 0, 0.1063], ["O", "2a", 0, 0, 0], ["Cl", "4e", 0, 0, 0.2423], ["Cl", "16m", 0.2424, 0.2424, 0.1121]], "relaxed_in": "r²SCAN+rVV10", "starting_structure": "a guess, made by putting other elements into another crystal's structure, and relaxing or resizing it with learned potentials"}, "ground_state": {"method": "r²SCAN+rVV10", "program": "dft", "energy_above_hull_meV_per_atom": 4, "magnetic_order": "antiferromagnetic", "kind_of_order_is_decided_in_this_method": false}, "notes_on_the_results": {"notes": ["Electrons: 22.1 mₑ in the ab plane and 760 along c, with a harmonic mean of 32.6. Their density-of-states mass, with all bands and valleys, is 17.0 mₑ. Two bands of one spin meet at the edge, to within 5 meV.", "The gap of these bands, 1.75 eV, is well under HSE06's, 2.98, so their edges may be other states than the real ones, or have other shapes.", "The magnetic cell is twice as large as the crystal's primitive cell. That folds the bands, so the next band can be the same one, brought from another wavevector.", "The remaining notes are on the crystal's structure and ground state.", "The magnetic order is in doubt, since the runs that ranked the orders may have filled the orbitals differently."], "on_the_method": {"known_error": "We have no test on magnets or on bands as narrow as its electrons' and holes', whose masses depend strongly on the functional, and whose real carriers often hop as small polarons."}}, "run_times": {"this_property": ["r²SCAN+rVV10 single point with band energies, 6 runs (34 atoms, 60 k-points, spin-polarised): from 35 s (bands at 2 k-points) to 6.3 min (bands at 320 k-points) on 16 vCPUs (Intel Xeon), summing to 20 min.", "BoltzTraP2, band interpolation and Boltzmann transport (34 atoms, 12 bands, 288 irreducible k-points): 3 s on 4 vCPUs (Intel Xeon).", "Together these used 5.3 vCPU-hours."]}}